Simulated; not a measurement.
{"material": "R-3m BaTiF₆(11-20) on Fm-3m YN(100)", "family": "junctions of semiconductors and insulators", "design": {"substrate": "YN", "film": "BaTiF6", "fit": 1}, "method": "One abrupt interface between two stoichiometric slabs in vacuum, at 0 K, with the film strained to the substrate. Indices are on the axes of each space group's standard setting. Each crystal was relaxed beforehand in r²SCAN+rVV10 in VASP. The learned potential PET-MAD ranked its faces and endings, and with D3 chose the arrangement, and but for magnetic metals and some other magnets set the film's thinning and inner displacements and each slab's far face, which DFT holds as they are. r²SCAN+rVV10 in our DFT code (PAW, 480 eV, dipole correction) relaxed up to 6 Å on each side of the interface, and the same atoms of each slab alone, for up to three pairs of endings. The values are those of the pair with the highest work of separation less the cost of its two cuts, which is the potential's less what the bare slabs gain in DFT. Band edges are those of the unstrained bulk crystals in HSE06, plus any spin–orbit shift from r²SCAN in VASP, lined up by the atoms' potentials in each slab's middle, and followed to the interface along any field there.", "check_against_measurements": {"summary": "The valence offsets were compared with published measurements on 103 pairs, whatever face was measured, and the conduction offsets on 40, many of them derived from measured gaps. They were 0.91 and 0.93 eV off (root mean square). Half of the valence offsets were within 0.38 eV, but 19 missed by over 1 eV, and the worst by 3.9 eV. Sorted afterwards, those with a face that is said to be made neutral by a partly filled plane, or with a warning of a field, did no better than predicting no change, and those with a gap of over 6 eV were about 1.2 eV off. The work and the dipole are unchecked. About a fifth of the library was added after this comparison: most of its magnets, ordered alloys and semimetals, every crystal of over 24 atoms, and those with Pr, Nd or a noble gas.", "properties": {"valence offset": {"bar": "missed, with a mean error in a change of 0.92 eV, against a bar of 0.35 and 1.76 for predicting no change", "least_change_taken_as_resolved": "0.95 eV"}, "conduction offset": {"bar": "missed, with a mean error in a change of 0.70 eV, against a bar of 0.35 and 1.42 for predicting no change", "least_change_taken_as_resolved": "0.95 eV"}}}, "known_limit": "Our DFT code often warns that a k-mesh, which is shifted off Γ, lacks the crystal's symmetry. For 107 bulk crystals with that warning, the HSE06 gaps were within 0.1 eV of VASP's. Its effect on the slabs is untested.", "warnings": ["Nothing tests how far the two crystals would react in time, or whether this interface could be grown. Other faces, endings or oxygen contents can give very different values."], "caution": "Some of these results are doubtful; see the notes after them.", "substrate": {"formula": "YN", "space_group": "Fm-3m", "lattice_lengths_A": [4.887, 4.887, 4.887], "face": "(100)", "cells_in_the_ending": 1, "outer_planes_before_relaxing": "YN, YN at 2.4 Å", "on_the_relaxed_bare_face": "each element's outermost atom lies at a depth of 0.0 Å for Y and 0.0 Å for N", "hse06_gap_eV": 1.06, "r2scan_rvv10_gap_without_spin_orbit_coupling_eV": 0.55, "spin_orbit_coupling_included": true, "bare_ionisation_energy_eV": 3.99, "bare_electron_affinity_eV": 2.92}, "film": {"formula": "BaTiF6", "space_group": "R-3m", "lattice_lengths_A": [7.346, 7.346, 7.177], "face": "(11-20)", "cells_in_the_ending": 1, "outer_planes_before_relaxing": "F₂, BaTiF₂ at 1.3 Å, F₂ at 2.6 Å", "on_the_relaxed_bare_face": "each element's outermost atom lies at a depth of 0.0 Å for F, 1.2 Å for Ti and 1.4 Å for Ba", "note": "The lattice lengths are the unstrained crystal's, and the bare levels the strained film's.", "hse06_gap_eV": 6.64, "r2scan_rvv10_gap_without_spin_orbit_coupling_eV": 4.98, "spin_orbit_coupling_included": true, "bare_ionisation_energy_eV": 10.69, "bare_electron_affinity_eV": 4.06}, "fit": "2 cells of BaTiF₆(11-20) on 5 of YN(100), with [1-10-1] along [001], in 59.7 Å² and 180 atoms; the film is strained by +0.7% and −2.6% in the plane and +0.6% along its normal", "values": {"valence_offset_eV": -5.89, "conduction_offset_eV": -0.31, "work_of_separation_J_per_m2": 0.66, "shortest_distance_across_A": 2.4, "interface_dipole_eV": 0.82, "alignment": "staggered (type II), with the lower conduction edge in BaTiF₆ and the higher valence edge in YN"}, "standard_errors": {"valence_offset_eV": 0.2, "conduction_offset_eV": 0.2, "interface_dipole_eV": 0.2}, "definitions": {"valence_offset_eV": "The film's valence edge less the substrate's.", "conduction_offset_eV": "The film's conduction edge less the substrate's.", "work_of_separation_J_per_m2": "The energy to part the interface into two relaxed slabs, with the film still strained.", "shortest_distance_across_A": "The shortest distance between an atom of the substrate and one of the film.", "interface_dipole_eV": "How far joining raises the film's levels against the substrate's, from where a common vacuum level puts them.", "standard_errors": "Rough allowances for tied endings, a field in a slab, charge in r²SCAN's bands or a semimetal's gap on the k-mesh. They aren't statistical, and leave out the method's own error."}, "search": ["the learned potential PET-MAD, with D3's dispersion, relaxed 32 placings, and has a work of separation of 1.14 J/m² for this one", "YN ends, before relaxing and in one cell of its face, in YN, YN at 2.4 Å", "BaTiF₆ ends, before relaxing and in one cell of its face, in F₂, BaTiF₂ at 1.3 Å, F₂ at 2.6 Å"], "other_endings": [], "bonding": "shortest distance across 2.40 Å (F–Y, the film's atom first); contacts within 1.17 times their covalent radii and 0.7 Å of both atoms' shortest: F–Y 6.7 per nm² at 2.40–2.45 Å", "structure": {"cell_A": [[3.455, 3.455, 0.0], [-10.366, 6.911, 0.0], [0.0, 0.0, 56.0]], "symbols": "Y N Y N Y N Y N Y N Y N Y N Y N Y N Y N Y N Y N Y N Y N Y N Y N Y N Y N Y N Y N Y N Y N Y N Y N Y N Y N Y N Y N Y N Y N Y N Y N Y N Y N Y N Y N Y N Y N Y N Y N Y N Y N Y N Y N Y N Y N Y N Y N Y N Y N F F Ba Ti F F F F F F Ba Ti F F F F F F Ba Ti F F F F F F Ba Ti F F F F F F Ba Ti F F F F F F Ba Ti F F F F F F Ba Ti F F F F F F Ba Ti F F F F F F Ba Ti F F F F F F Ba Ti F F F F", "substrate_atoms": 100, "positions_from_the_learned_potential_A": [[-5.18, 8.64, 7.11], [-6.92, 6.91, 7.15], [-6.91, 6.91, 9.49], [-5.19, 8.64, 9.48], [-5.18, 8.64, 11.95], [-3.46, 6.91, 11.95], [-6.91, 6.91, 14.39], [-5.18, 8.64, 14.39], [-5.18, 8.64, 16.83], [-6.91, 10.37, 16.83], [-6.91, 6.91, 19.28], [-5.18, 8.64, 19.28], [-5.18, 8.64, 21.72], [-3.46, 6.91, 21.72], [-6.91, 6.91, 24.16], [-5.18, 8.64, 24.16], [-5.18, 8.64, 26.64], [-6.91, 10.36, 26.61], [-6.9, 6.9, 29.05], [-5.2, 8.67, 28.96], [-1.73, 5.18, 7.11], [-3.46, 3.45, 7.15], [-3.45, 3.46, 9.49], [-1.73, 5.18, 9.48], [-1.73, 5.18, 11.95], [-0.0, 3.46, 11.95], [-3.46, 3.46, 14.39], [-1.73, 5.18, 14.39], [-1.73, 5.18, 16.83], [-3.46, 6.91, 16.83], [-3.46, 3.46, 19.28], [-1.73, 5.18, 19.28], [-1.73, 5.18, 21.72], [-0.0, 3.46, 21.72], [-3.46, 3.46, 24.16], [-1.73, 5.18, 24.16], [-1.73, 5.18, 26.64], [-3.45, 6.91, 26.61], [-3.46, 3.46, 29.01], [-1.73, 5.19, 29.02], [-5.18, 5.18, 7.11], [-3.46, 6.91, 7.15], [-3.45, 6.91, 9.49], [-5.19, 5.18, 9.48], [-5.18, 5.18, 11.95], [-3.46, 3.46, 11.95], [-3.46, 6.91, 14.39], [-5.18, 5.18, 14.39], [-5.18, 5.18, 16.83], [-6.91, 6.91, 16.83], [-3.46, 6.91, 19.28], [-5.18, 5.18, 19.28], [-5.18, 5.18, 21.72], [-3.46, 3.46, 21.72], [-3.46, 6.91, 24.16], [-5.18, 5.18, 24.16], [-5.19, 5.18, 26.62], [-6.91, 6.92, 26.61], [-3.46, 6.91, 29.09], [-5.15, 5.17, 28.89], [-8.64, 8.64, 7.11], [3.45, 3.45, 7.15], [-10.36, 6.91, 9.49], [1.72, 1.73, 9.48], [1.73, 1.73, 11.95], [-6.91, 6.91, 11.95], [3.46, 3.46, 14.39], [1.73, 1.73, 14.39], [1.73, 1.73, 16.83], [-0.0, 3.46, 16.83], [0.0, 0.0, 19.28], [1.73, 1.73, 19.28], [1.73, 1.73, 21.72], [-6.91, 6.91, 21.72], [0.0, 0.0, 24.16], [1.73, 1.73, 24.16], [-8.64, 8.64, 26.64], [-0.01, 3.46, 26.61], [-0.01, 0.01, 29.05], [-8.63, 8.61, 28.96], [-1.73, 1.73, 7.11], [-0.0, 3.45, 7.15], [0.0, 3.46, 9.49], [-1.73, 1.73, 9.48], [-1.73, 1.73, 11.95], [3.46, 3.46, 11.95], [-0.0, 3.46, 14.39], [-1.73, 1.73, 14.39], [-1.73, 1.73, 16.83], [-3.46, 3.46, 16.83], [-0.0, 3.46, 19.28], [-1.73, 1.73, 19.28], [-1.73, 1.73, 21.72], [3.46, 3.46, 21.72], [-0.0, 3.46, 24.16], [-1.73, 1.73, 24.16], [-1.72, 1.73, 26.63], [-3.46, 3.46, 26.62], [0.01, 3.46, 29.09], [-1.77, 1.74, 28.89], [-5.73, 6.54, 48.88], [-2.86, 7.28, 48.89], [-6.89, 8.63, 47.47], [-6.03, 5.18, 47.69], [-4.25, 4.57, 47.67], [-7.81, 5.78, 47.68], [-2.97, 7.37, 46.31], [-5.65, 6.43, 46.3], [-2.99, 4.72, 45.14], [-5.61, 9.09, 45.15], [-4.3, 6.9, 43.86], [-8.62, 6.9, 43.86], [-6.92, 6.15, 43.85], [-5.14, 4.21, 43.86], [-5.64, 9.09, 42.56], [-2.97, 4.71, 42.56], [-5.56, 6.44, 41.46], [-3.04, 7.37, 41.46], [-6.89, 8.63, 40.16], [-6.03, 5.18, 40.16], [-4.33, 4.42, 40.16], [-7.73, 5.93, 40.17], [-3.05, 7.37, 38.87], [-5.56, 6.44, 38.86], [-2.96, 4.71, 37.76], [-5.64, 9.1, 37.77], [-4.29, 6.9, 36.57], [-8.62, 6.9, 36.51], [-6.9, 6.23, 36.38], [-5.15, 4.16, 36.46], [-5.58, 9.04, 35.21], [-3.05, 4.72, 35.13], [-5.42, 6.45, 33.84], [-2.77, 7.39, 33.96], [-1.72, 5.18, 32.87], [-6.04, 5.2, 32.62], [-4.3, 4.57, 32.23], [-7.79, 5.78, 32.84], [-3.15, 7.26, 31.42], [-6.07, 6.62, 31.31], [-0.54, 3.08, 48.88], [2.32, 3.82, 48.89], [-1.71, 5.18, 47.47], [-0.85, 1.72, 47.69], [0.93, 1.12, 47.67], [-2.63, 2.33, 47.68], [2.22, 3.92, 46.31], [-0.47, 2.98, 46.3], [-8.17, 8.18, 45.14], [-0.42, 5.63, 45.15], [0.88, 3.45, 43.86], [-3.44, 3.45, 43.86], [-1.74, 2.69, 43.85], [0.04, 0.75, 43.86], [-0.46, 5.64, 42.56], [-8.15, 8.17, 42.56], [-0.37, 2.99, 41.46], [2.14, 3.91, 41.46], [-1.71, 5.18, 40.16], [-0.85, 1.72, 40.16], [0.85, 0.96, 40.16], [-2.55, 2.48, 40.17], [2.13, 3.91, 38.87], [-0.38, 2.98, 38.86], [-8.15, 8.17, 37.76], [-0.45, 5.64, 37.77], [0.86, 3.45, 36.57], [-3.44, 3.45, 36.5], [-1.73, 2.74, 36.45], [0.01, 0.68, 36.4], [-0.38, 5.63, 35.13], [-8.22, 8.22, 35.2], [-0.63, 2.98, 33.97], [2.01, 3.92, 33.85], [-6.89, 8.64, 33.02], [-0.84, 1.71, 32.63], [0.92, 1.13, 32.82], [-2.59, 2.34, 32.27], [2.62, 3.75, 31.32], [-0.3, 3.11, 31.42]], "relaxed_positions_A": [[-5.18, 8.64, 7.11], [-6.92, 6.91, 7.15], [-6.91, 6.91, 9.49], [-5.19, 8.64, 9.48], [-5.18, 8.64, 11.95], [-3.46, 6.91, 11.95], [-6.91, 6.91, 14.39], [-5.18, 8.64, 14.39], [-5.18, 8.64, 16.83], [-6.91, 10.37, 16.83], [-6.91, 6.91, 19.28], [-5.18, 8.64, 19.28], [-5.18, 8.64, 21.72], [-3.46, 6.91, 21.72], [-6.91, 6.91, 24.16], [-5.18, 8.64, 24.16], [-5.18, 8.64, 26.62], [-6.91, 10.37, 26.62], [-6.91, 6.9, 29.03], [-5.2, 8.67, 28.96], [-1.73, 5.18, 7.11], [-3.46, 3.45, 7.15], [-3.45, 3.46, 9.49], [-1.73, 5.18, 9.48], [-1.73, 5.18, 11.95], [0.0, 3.46, 11.95], [-3.46, 3.46, 14.39], [-1.73, 5.18, 14.39], [-1.73, 5.18, 16.83], [-3.46, 6.91, 16.83], [-3.46, 3.46, 19.28], [-1.73, 5.18, 19.28], [-1.73, 5.18, 21.72], [0.0, 3.46, 21.72], [-3.46, 3.46, 24.16], [-1.73, 5.18, 24.16], [-1.73, 5.18, 26.62], [-3.45, 6.91, 26.61], [-3.46, 3.46, 29.0], [-1.73, 5.18, 29.06], [-5.18, 5.18, 7.11], [-3.46, 6.91, 7.15], [-3.45, 6.91, 9.49], [-5.19, 5.18, 9.48], [-5.18, 5.18, 11.95], [-3.46, 3.46, 11.95], [-3.46, 6.91, 14.39], [-5.18, 5.18, 14.39], [-5.18, 5.18, 16.83], [-6.91, 6.91, 16.83], [-3.46, 6.91, 19.28], [-5.18, 5.18, 19.28], [-5.18, 5.18, 21.72], [-3.46, 3.46, 21.72], [-3.46, 6.91, 24.16], [-5.18, 5.18, 24.16], [-5.19, 5.19, 26.61], [-6.91, 6.91, 26.62], [-3.47, 6.91, 29.08], [-5.15, 5.16, 28.9], [-8.64, 8.64, 7.11], [3.45, 3.45, 7.15], [-10.36, 6.91, 9.49], [1.72, 1.73, 9.48], [1.73, 1.73, 11.95], [-6.91, 6.91, 11.95], [3.46, 3.46, 14.39], [1.73, 1.73, 14.39], [1.73, 1.73, 16.83], [0.0, 3.46, 16.83], [0.0, 0.0, 19.28], [1.73, 1.73, 19.28], [1.73, 1.73, 21.72], [-6.91, 6.91, 21.72], [0.0, 0.0, 24.16], [1.73, 1.73, 24.16], [-8.64, 8.64, 26.62], [-0.01, 3.46, 26.61], [-0.0, 0.01, 29.03], [-8.62, 8.61, 28.96], [-1.73, 1.73, 7.11], [-0.0, 3.45, 7.15], [0.0, 3.46, 9.49], [-1.73, 1.73, 9.48], [-1.73, 1.73, 11.95], [3.46, 3.46, 11.95], [0.0, 3.46, 14.39], [-1.73, 1.73, 14.39], [-1.73, 1.73, 16.83], [-3.46, 3.46, 16.83], [0.0, 3.46, 19.28], [-1.73, 1.73, 19.28], [-1.73, 1.73, 21.72], [3.46, 3.46, 21.72], [0.0, 3.46, 24.16], [-1.73, 1.73, 24.16], [-1.72, 1.73, 26.61], [-3.46, 3.46, 26.63], [0.01, 3.46, 29.08], [-1.76, 1.75, 28.9], [-5.73, 6.54, 48.83], [-2.86, 7.28, 48.84], [-6.89, 8.63, 47.42], [-6.03, 5.18, 47.64], [-4.25, 4.57, 47.62], [-7.81, 5.78, 47.63], [-2.97, 7.37, 46.26], [-5.65, 6.43, 46.25], [-2.99, 4.72, 45.09], [-5.61, 9.09, 45.1], [-4.3, 6.91, 43.81], [-8.62, 6.91, 43.81], [-6.92, 6.15, 43.81], [-5.14, 4.21, 43.81], [-5.64, 9.09, 42.51], [-2.97, 4.71, 42.51], [-5.56, 6.44, 41.41], [-3.04, 7.37, 41.41], [-6.89, 8.63, 40.11], [-6.03, 5.18, 40.11], [-4.33, 4.42, 40.11], [-7.73, 5.94, 40.12], [-3.05, 7.37, 38.82], [-5.56, 6.44, 38.81], [-2.96, 4.72, 37.71], [-5.64, 9.1, 37.72], [-4.28, 6.9, 36.41], [-8.62, 6.91, 36.44], [-6.89, 6.21, 36.35], [-5.16, 4.17, 36.45], [-5.61, 9.04, 35.17], [-3.05, 4.73, 35.08], [-5.41, 6.46, 33.83], [-2.77, 7.38, 33.97], [-1.72, 5.18, 32.75], [-6.04, 5.19, 32.6], [-4.3, 4.54, 32.24], [-7.79, 5.79, 32.87], [-3.18, 7.24, 31.44], [-6.06, 6.6, 31.31], [-0.54, 3.08, 48.83], [2.32, 3.82, 48.84], [-1.71, 5.18, 47.42], [-0.85, 1.72, 47.64], [0.93, 1.12, 47.62], [-2.63, 2.33, 47.63], [2.22, 3.92, 46.26], [-0.47, 2.98, 46.25], [-8.17, 8.18, 45.09], [-0.42, 5.64, 45.1], [0.88, 3.45, 43.81], [-3.44, 3.45, 43.81], [-1.74, 2.69, 43.81], [0.04, 0.75, 43.81], [-0.46, 5.64, 42.51], [-8.15, 8.17, 42.51], [-0.37, 2.99, 41.41], [2.14, 3.91, 41.41], [-1.71, 5.18, 40.11], [-0.85, 1.72, 40.11], [0.85, 0.96, 40.11], [-2.55, 2.48, 40.12], [2.13, 3.91, 38.82], [-0.38, 2.99, 38.81], [-8.15, 8.17, 37.71], [-0.45, 5.64, 37.72], [0.86, 3.46, 36.41], [-3.44, 3.45, 36.43], [-1.72, 2.73, 36.44], [0.01, 0.69, 36.36], [-0.39, 5.63, 35.08], [-8.2, 8.23, 35.16], [-0.64, 2.99, 33.97], [2.01, 3.91, 33.85], [-6.89, 8.64, 32.91], [-0.84, 1.72, 32.61], [0.92, 1.12, 32.84], [-2.59, 2.36, 32.27], [2.62, 3.76, 31.31], [-0.27, 3.12, 31.43]], "largest_force_eV_per_A": 0.071}, "notes_on_the_results": {"warnings": ["The slab of YN carries a field, by which its levels are put 0.13 eV higher at the interface than in its middle. The values are less sure for that.", "The slab of BaTiF₆ carries a field, by which its levels are put 0.17 eV lower at the interface than in its middle. The values are less sure for that.", "In r²SCAN's narrower gaps the two crystals' bands overlap, so charge that passes between them may make the offsets too small."]}, "run_times": ["structure search with the learned potential PET-MAD and D3 (180 atoms): 317 s on 16 vCPUs (AMD EPYC).", "r²SCAN+rVV10 potentials and edges of a bulk crystal in our DFT code, 2 runs (2 to 8 atoms): 4 to 5 s each on 16 vCPUs (AMD EPYC).", "HSE06 band edges of a bulk crystal in our DFT code, 2 runs (2 to 8 atoms): 5 to 7 s each on 16 vCPUs (AMD EPYC).", "r²SCAN+rVV10 relaxation of a slab in our DFT code, 3 runs (80 to 180 atoms): 92 to 878 s each on 16 vCPUs (Intel Xeon).", "r²SCAN+rVV10 single point of a slab in our DFT code, 3 runs (80 to 180 atoms): 61 to 627 s each on 16 vCPUs (Intel Xeon)."]}